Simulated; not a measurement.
{"series": "The size of an interstitial Co in crystals with a gap, at the charge +2", "what_changes": "the host", "about": "These values are gathered from the members' own records, and the series may have further members that aren't given here. A pair of members is compared in the methods that have both. The methods disagree on it if two put it in opposite orders, each by more than any stated margin, and it's otherwise too close to tell if one is within that margin. Signs are counted likewise. A percentage is null where the mean size is within the margin. Agreement between methods doesn't show that they're right.", "quantities": [{"quantity": "the relaxation volume with the Fermi level tied to the conduction band's edge, in Å³", "methods_and_checks": ["Plane-wave PAW DFT, from supercells' stresses, with each method on its own lattice. Against measurements, and as a share of their mean size, HSE06 missed the volumes of 12 dopants in Si, Ge, GaAs and diamond by 20% on average, the pressure shifts of 16 levels in Si, Ge, GaAs and InP by 19%, and the traceless dipoles of 6 defects in Si and diamond by 26%, with every clear sign right. Most of those levels' shifts are largely the band's own. No other host was checked, and so no oxide or nitride."], "members": [{"member": "monoclinic HfO2", "HSE06": 5.8, "DD-r²SCAN": 7.6, "r²SCAN": 7.2}, {"member": "wurtzite GaN", "HSE06": 23.7, "DD-r²SCAN": 23.2, "r²SCAN": 23.4}, {"member": "α-Al2O3", "HSE06": 28.7, "DD-r²SCAN": 28.1, "r²SCAN": 28.3}], "agreement": {"margin": 0.7, "all methods": {"on_each_member's_sign": {"agree": 3, "disagree": 0}, "on_each_pair's_order": {"agree": 3, "disagree": 0}}, "DD-r²SCAN against HSE06": {"on_each_member's_sign": {"agree": 3, "disagree": 0}, "on_each_pair's_order": {"agree": 3, "disagree": 0}, "mean_difference": 0.233, "mean_absolute_difference_as_percent_of_the_mean_size": 5.0, "mean_absolute_difference_in_changes_between_members_as_percent_of_their_mean_size": 10.5}, "r²SCAN against HSE06": {"on_each_member's_sign": {"agree": 3, "disagree": 0}, "on_each_pair's_order": {"agree": 3, "disagree": 0}, "mean_difference": 0.233, "mean_absolute_difference_as_percent_of_the_mean_size": 3.6, "mean_absolute_difference_in_changes_between_members_as_percent_of_their_mean_size": 7.9}}}]}